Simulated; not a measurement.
{"series": "Paramagnetic Os on a cation's site, where that cation's formal charge and the defect's charge add to +6, with S = 1", "what_changes": "the host or the site, and with them perhaps the atom that holds the spin", "about": "These values are gathered from the members' own records, and the series may have further members that aren't given here. A pair of members is compared in the methods that have both. The methods disagree on it if two put it in opposite orders, each by more than any stated margin, and it's otherwise too close to tell if one is within that margin. Signs are counted likewise. A percentage is null where the mean size is within the margin. Agreement between methods doesn't show that they're right.", "quantities": [{"quantity": "the isotropic hyperfine coupling of ¹⁸⁹Os, in MHz", "methods_and_checks": ["These are calculated by DFT in VASP, in HSE06, a dielectric-dependent PBE0, r²SCAN and PBEsol, all at HSE06's static structure, with no spin–orbit coupling. Even in the hybrids, a small isotropic part can be off by tens of per cent or more for that reason, as each record's tests on radicals show. Each cell has one k-point. For the same spin density a coupling goes as 1/S. Against measured couplings, HSE06's median error in size was 7% for nuclei other than transition-metal guests' own, which passed our check, and 39% for those, which missed it: d³ and d⁵ ions were too small, and the d⁷ and d⁸ ions of Co, Ni and Cu too large."], "members": [{"member": "Os_Al(+3) in wurtzite AlN", "note": "the PAW file's error in its metal's a is large", "HSE06": -244.0, "DD-PBE0": -261.0, "PBEsol": -159.0}, {"member": "Os_Al(+3) in α-Al₂O₃", "note": "the PAW file's error in its metal's a is large", "HSE06": -329.0, "DD-PBE0": -390.0, "PBEsol": -212.0}, {"member": "Os_Ga(+3) in crystalline InGaZnO₄, with Ga and Zn ordered in rows", "note": "the PAW file's error in its metal's a is large", "HSE06": -304.0, "DD-PBE0": -327.0, "PBEsol": -192.0}, {"member": "Os_Ga(+3) in wurtzite GaN", "note": "the PAW file's error in its metal's a is large", "HSE06": -230.0, "DD-PBE0": -227.0, "PBEsol": -146.0}, {"member": "Os_Hf(+2) in monoclinic HfO₂", "note": "the PAW file's error in its metal's a is large", "HSE06": -309.0, "DD-PBE0": -326.0, "PBEsol": -190.0}, {"member": "Os_In(+3) in bixbyite In₂O₃", "note": "on site 2 of In's 2 kinds (6 O at a mean 2.19 Å in the crystal); the PAW file's error in its metal's a is large", "HSE06": -294.0, "DD-PBE0": -314.0, "PBEsol": -170.0}, {"member": "Os_Si(+2) in α-quartz SiO₂", "note": "another state is close; the PAW file's error in its metal's a is large", "HSE06": -316.0, "DD-PBE0": -409.0, "PBEsol": -204.0}, {"member": "Os_Si(+2) in β-Si₃N₄", "note": "another state is close; the PAW file's error in its metal's a is large", "HSE06": -247.0, "DD-PBE0": -267.0, "PBEsol": -149.0}, {"member": "Os_Ti(+2) in rutile TiO₂", "note": "the PAW file's error in its metal's a is large", "HSE06": -320.0, "DD-PBE0": -295.0, "PBEsol": -193.0}, {"member": "Os_Ti(+2) in tetragonal SrTiO₃", "note": "its own record has a further note; the PAW file's error in its metal's a is large", "HSE06": -323.0, "DD-PBE0": -312.0, "PBEsol": -195.0}, {"member": "Os_Zr(+2) in monoclinic ZrO₂", "note": "a small coupling of Zr is rough; the PAW file's error in its metal's a is large", "HSE06": -307.0, "DD-PBE0": -318.0, "PBEsol": -188.0}], "agreement": {"margin": 1.0, "all methods": {"on_each_member's_sign": {"agree": 11, "disagree": 0}, "on_each_pair's_order": {"agree": 41, "disagree": 14}}, "DD-PBE0 against HSE06": {"on_each_member's_sign": {"agree": 11, "disagree": 0}, "on_each_pair's_order": {"agree": 42, "disagree": 12, "too_close_to_tell": 1}, "mean_difference": -20.3, "mean_absolute_difference_as_percent_of_the_mean_size": 9.3, "mean_absolute_difference_in_changes_between_members_as_percent_of_their_mean_size": 90.5}, "PBEsol against HSE06": {"on_each_member's_sign": {"agree": 11, "disagree": 0}, "on_each_pair's_order": {"agree": 49, "disagree": 5, "too_close_to_tell": 1}, "mean_difference": 111.0, "mean_absolute_difference_as_percent_of_the_mean_size": 38.0, "mean_absolute_difference_in_changes_between_members_as_percent_of_their_mean_size": 45.1}}}, {"quantity": "the net spin in the space that is nearer to the guest than to any other atom, in electrons", "methods_and_checks": ["These are calculated by DFT in VASP, in HSE06, a dielectric-dependent PBE0, r²SCAN and PBEsol, all at HSE06's static structure, with no spin–orbit coupling. Even in the hybrids, a small isotropic part can be off by tens of per cent or more for that reason, as each record's tests on radicals show. Each cell has one k-point. For the same spin density a coupling goes as 1/S. Against measured couplings, HSE06's median error in size was 7% for nuclei other than transition-metal guests' own, which passed our check, and 39% for those, which missed it: d³ and d⁵ ions were too small, and the d⁷ and d⁸ ions of Co, Ni and Cu too large."], "members": [{"member": "Os_Al(+3) in wurtzite AlN", "note": "the PAW file's error in its metal's a is large", "HSE06": 1.163, "DD-PBE0": 1.16, "r²SCAN": 1.092, "PBEsol": 1.025}, {"member": "Os_Al(+3) in α-Al₂O₃", "note": "the PAW file's error in its metal's a is large", "HSE06": 1.31, "DD-PBE0": 1.345, "r²SCAN": 1.26, "PBEsol": 1.165}, {"member": "Os_Ga(+3) in crystalline InGaZnO₄, with Ga and Zn ordered in rows", "note": "the PAW file's error in its metal's a is large", "HSE06": 1.226, "DD-PBE0": 1.227, "r²SCAN": 1.159, "PBEsol": 1.082}, {"member": "Os_Ga(+3) in wurtzite GaN", "note": "the PAW file's error in its metal's a is large", "HSE06": 1.108, "DD-PBE0": 1.08, "r²SCAN": 1.033, "PBEsol": 0.971}, {"member": "Os_Hf(+2) in monoclinic HfO₂", "note": "the PAW file's error in its metal's a is large", "HSE06": 1.352, "DD-PBE0": 1.336, "r²SCAN": 1.269, "PBEsol": 1.182}, {"member": "Os_In(+3) in bixbyite In₂O₃", "note": "on site 2 of In's 2 kinds (6 O at a mean 2.19 Å in the crystal); the PAW file's error in its metal's a is large", "HSE06": 1.306, "DD-PBE0": 1.298, "r²SCAN": 1.23, "PBEsol": 1.128}, {"member": "Os_Si(+2) in α-quartz SiO₂", "note": "another state is close; the PAW file's error in its metal's a is large", "HSE06": 1.11, "DD-PBE0": 1.157, "r²SCAN": 1.068, "PBEsol": 1.034}, {"member": "Os_Si(+2) in β-Si₃N₄", "note": "another state is close; the PAW file's error in its metal's a is large", "HSE06": 1.043, "DD-PBE0": 1.046, "r²SCAN": 0.987, "PBEsol": 0.92}, {"member": "Os_Ti(+2) in rutile TiO₂", "note": "the PAW file's error in its metal's a is large", "HSE06": 1.328, "DD-PBE0": 1.263, "r²SCAN": 1.244, "PBEsol": 1.128}, {"member": "Os_Ti(+2) in tetragonal SrTiO₃", "note": "its own record has a further note; the PAW file's error in its metal's a is large", "HSE06": 1.245, "DD-PBE0": 1.206, "r²SCAN": 1.164, "PBEsol": 1.039}, {"member": "Os_Zr(+2) in monoclinic ZrO₂", "note": "a small coupling of Zr is rough; the PAW file's error in its metal's a is large", "HSE06": 1.353, "DD-PBE0": 1.329, "r²SCAN": 1.269, "PBEsol": 1.182}], "agreement": {"margin": 0.02, "all methods": {"on_each_member's_sign": {"agree": 11, "disagree": 0}, "on_each_pair's_order": {"agree": 44, "disagree": 1, "too_close_to_tell": 10}}, "DD-PBE0 against HSE06": {"on_each_member's_sign": {"agree": 11, "disagree": 0}, "on_each_pair's_order": {"agree": 46, "disagree": 1, "too_close_to_tell": 8}, "mean_difference": -0.00882, "mean_absolute_difference_as_percent_of_the_mean_size": 2.0, "mean_absolute_difference_in_changes_between_members_as_percent_of_their_mean_size": 28.5}, "r²SCAN against HSE06": {"on_each_member's_sign": {"agree": 11, "disagree": 0}, "on_each_pair's_order": {"agree": 47, "disagree": 0, "too_close_to_tell": 8}, "mean_difference": -0.0699, "mean_absolute_difference_as_percent_of_the_mean_size": 5.7, "mean_absolute_difference_in_changes_between_members_as_percent_of_their_mean_size": 12.9}, "PBEsol against HSE06": {"on_each_member's_sign": {"agree": 11, "disagree": 0}, "on_each_pair's_order": {"agree": 44, "disagree": 0, "too_close_to_tell": 11}, "mean_difference": -0.153, "mean_absolute_difference_as_percent_of_the_mean_size": 12.5, "mean_absolute_difference_in_changes_between_members_as_percent_of_their_mean_size": 33.0}}}]}